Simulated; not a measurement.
{"series": "Core-level shifts of the host's atoms around native defects in tetragonal SrTiO₃", "what_changes": "the defect, its site and its charge", "about": "These values are gathered from the members' own records, and the series may have further members that aren't given here. A pair of members is compared in the methods that have both. The methods disagree on it if two put it in opposite orders, each by more than any stated margin, and it's otherwise too close to tell if one is within that margin. Signs are counted likewise. A percentage is null where the mean size is within the margin. Agreement between methods doesn't show that they're right.", "quantities": [{"quantity": "the Ti 2p shift of the defect's own Ti, or else of the one whose bonds it changes most, or if our count of bonds finds none, of the one within 5.5 Å that has the largest initial-state shift, against its own site in the perfect crystal (or, if it's on none, the mean of the sites), in eV", "methods_and_checks": ["Each is a ΔSCF shift in VASP, with a whole core hole, on r²SCAN's structure in a cell of 130 sites, and is positive for a higher binding energy. A small v is a vacancy. This method missed its lab check: r²SCAN's shifts of hosts' atoms were a mean 56% off those measured for the same bonds at surfaces, at interfaces and in films, mostly too large at charged defects and too small at neutral ones, and its shifts of guests were 89% off. That of Si–H in silicon had the wrong sign, and no metal's line was checked."], "members": [{"member": "v_O(+2)", "note": "The Ti is on or near a site of its own, 2.1 Å from the nearest part of the defect, and has 5 O at 1.78 to 1.94 Å. The empty site of O is of kind 2 of 2, which has 2 Ti at 1.96 Å and 4 Sr at 2.76 Å in the perfect crystal.", "r²SCAN": -0.24, "HSE06": -0.32, "PBEsol": -0.22}, {"member": "v_O–v_Sr(0)", "note": "The Ti is on or near a site of its own, 2.1 Å from the nearest part of the defect, and has 5 O at 1.78 to 1.97 Å. The empty site of O is of kind 1 of 2, which has 2 Ti at 1.96 Å and 4 Sr at 2.67 to 2.85 Å in the perfect crystal.", "r²SCAN": -0.24, "HSE06": -0.32, "PBEsol": -0.22}, {"member": "v_O–v_Ti(-2)", "note": "The Ti is on or near a site of its own, 2.1 Å from the nearest part of the defect, and has 5 O at 1.78 to 1.95 Å. The empty site of O is of kind 1 of 2, which has 2 Ti at 1.96 Å and 4 Sr at 2.67 to 2.85 Å in the perfect crystal.", "r²SCAN": -0.29, "HSE06": -0.36, "PBEsol": -0.27}, {"member": "v_Ti(-4)", "note": "The Ti is on or near a site of its own, 3.9 Å from the nearest part of the defect, and has 6 O at 1.78 to 2.05 Å. It was chosen for its initial-state shift.", "r²SCAN": -0.46, "HSE06": -0.55, "PBEsol": -0.4}], "agreement": {"margin": 0.1, "all methods": {"on_each_member's_sign": {"agree": 4, "disagree": 0}, "on_each_pair's_order": {"agree": 3, "disagree": 0, "too_close_to_tell": 3}}, "HSE06 against r²SCAN": {"on_each_member's_sign": {"agree": 4, "disagree": 0}, "on_each_pair's_order": {"agree": 3, "disagree": 0, "too_close_to_tell": 3}, "mean_difference": -0.08, "mean_absolute_difference_as_percent_of_the_mean_size": 26.0, "mean_absolute_difference_in_changes_between_members_as_percent_of_their_mean_size": 8.5}, "PBEsol against r²SCAN": {"on_each_member's_sign": {"agree": 4, "disagree": 0}, "on_each_pair's_order": {"agree": 3, "disagree": 0, "too_close_to_tell": 3}, "mean_difference": 0.03, "mean_absolute_difference_as_percent_of_the_mean_size": 9.8, "mean_absolute_difference_in_changes_between_members_as_percent_of_their_mean_size": 16.9}}}, {"quantity": "the O 1s shift of any O that is bonded to H, or else of the defect's own O, or else of the one whose bonds it changes most, or if our count of bonds finds none, of the one within 5.5 Å that has the largest initial-state shift, against its own site in the perfect crystal (or, if it's on none, the mean of the sites), in eV", "methods_and_checks": ["Each is a ΔSCF shift in VASP, with a whole core hole, on r²SCAN's structure in a cell of 130 sites, and is positive for a higher binding energy. A small v is a vacancy. This method missed its lab check: r²SCAN's shifts of hosts' atoms were a mean 56% off those measured for the same bonds at surfaces, at interfaces and in films, mostly too large at charged defects and too small at neutral ones, and its shifts of guests were 89% off. That of Si–H in silicon had the wrong sign, and no metal's line was checked."], "members": [{"member": "v_O(+2)", "note": "The O is on or near a site of its own, 2.6 Å from the nearest part of the defect, and has 2 Ti at 1.93 to 2.00 Å and 4 Sr at 2.67 to 2.98 Å. The empty site of O is of kind 2 of 2, which has 2 Ti at 1.96 Å and 4 Sr at 2.76 Å in the perfect crystal.", "r²SCAN": 0.12, "HSE06": 0.13, "PBEsol": 0.1}, {"member": "v_O–v_Sr(0)", "note": "The O is on or near a site of its own, 2.8 Å from the nearest part of the defect, and has 2 Ti at 1.91 to 1.96 Å and 3 Sr at 2.74 to 2.81 Å. The empty site of O is of kind 1 of 2, which has 2 Ti at 1.96 Å and 4 Sr at 2.67 to 2.85 Å in the perfect crystal.", "r²SCAN": 0.15, "HSE06": 0.16, "PBEsol": 0.14}, {"member": "v_O–v_Ti(-2)", "note": "The O is on or near a site of its own, 2.1 Å from the nearest part of the defect, and has 1 Ti at 1.78 Å and 4 Sr at 2.57 to 2.74 Å. The empty site of O is of kind 1 of 2, which has 2 Ti at 1.96 Å and 4 Sr at 2.67 to 2.85 Å in the perfect crystal. Another O's initial-state shift in r²SCAN is the other way, +0.77 eV against this one's -0.50.", "r²SCAN": -0.49, "HSE06": -0.53, "PBEsol": -0.45}, {"member": "v_Sr(-2)", "note": "The O is on or near a site of its own, 2.9 Å from the nearest part of the defect, and has 2 Ti at 1.91 to 1.95 Å and 3 Sr at 2.61 to 2.78 Å.", "r²SCAN": 0.08, "HSE06": 0.08, "PBEsol": 0.08}, {"member": "v_Ti(-4)", "note": "The O is on or near a site of its own, 2.1 Å from the nearest part of the defect, and has 1 Ti at 1.78 Å and 4 Sr at 2.58 to 2.66 Å.", "r²SCAN": -0.52, "HSE06": -0.56, "PBEsol": -0.47}], "agreement": {"margin": 0.1, "all methods": {"on_each_member's_sign": {"agree": 3, "disagree": 0, "too_close_to_tell": 2}, "on_each_pair's_order": {"agree": 6, "disagree": 0, "too_close_to_tell": 4}}, "HSE06 against r²SCAN": {"on_each_member's_sign": {"agree": 4, "disagree": 0, "too_close_to_tell": 1}, "on_each_pair's_order": {"agree": 6, "disagree": 0, "too_close_to_tell": 4}, "mean_difference": -0.012, "mean_absolute_difference_as_percent_of_the_mean_size": 7.4, "mean_absolute_difference_in_changes_between_members_as_percent_of_their_mean_size": 7.7}, "PBEsol against r²SCAN": {"on_each_member's_sign": {"agree": 3, "disagree": 0, "too_close_to_tell": 2}, "on_each_pair's_order": {"agree": 6, "disagree": 0, "too_close_to_tell": 4}, "mean_difference": 0.012, "mean_absolute_difference_as_percent_of_the_mean_size": 8.8, "mean_absolute_difference_in_changes_between_members_as_percent_of_their_mean_size": 9.7}}}, {"quantity": "the Sr 3d shift of the defect's own Sr, or else of the one whose bonds it changes most, or if our count of bonds finds none, of the one within 5.5 Å that has the largest initial-state shift, against its own site in the perfect crystal (or, if it's on none, the mean of the sites), in eV", "methods_and_checks": ["Each is a ΔSCF shift in VASP, with a whole core hole, on r²SCAN's structure in a cell of 130 sites, and is positive for a higher binding energy. A small v is a vacancy. This method missed its lab check: r²SCAN's shifts of hosts' atoms were a mean 56% off those measured for the same bonds at surfaces, at interfaces and in films, mostly too large at charged defects and too small at neutral ones, and its shifts of guests were 89% off. That of Si–H in silicon had the wrong sign, and no metal's line was checked."], "members": [{"member": "v_O–v_Sr(0)", "note": "The Sr is on or near a site of its own, 2.8 Å from the nearest part of the defect, and has 11 O at 2.60 to 2.92 Å. The empty site of O is of kind 1 of 2, which has 2 Ti at 1.96 Å and 4 Sr at 2.67 to 2.85 Å in the perfect crystal.", "r²SCAN": -0.09, "HSE06": -0.09, "PBEsol": -0.08}, {"member": "v_O–v_Ti(-2)", "note": "The Sr is on or near a site of its own, 3.1 Å from the nearest part of the defect, and has 12 O at 2.64 to 3.15 Å. The empty site of O is of kind 1 of 2, which has 2 Ti at 1.96 Å and 4 Sr at 2.67 to 2.85 Å in the perfect crystal.", "r²SCAN": 0.12, "HSE06": 0.12, "PBEsol": 0.14}, {"member": "v_Sr(-2)", "note": "The Sr is on or near a site of its own, 3.9 Å from the nearest part of the defect, and has 12 O at 2.66 to 2.90 Å. It was chosen for its initial-state shift.", "r²SCAN": 0.12, "HSE06": 0.12, "PBEsol": 0.12}, {"member": "v_Ti(-4)", "note": "The Sr is on or near a site of its own, 3.2 Å from the nearest part of the defect, and has 12 O at 2.57 to 2.98 Å.", "r²SCAN": 0.06, "HSE06": 0.05, "PBEsol": 0.07}], "agreement": {"margin": 0.1, "all methods": {"on_each_member's_sign": {"agree": 2, "disagree": 0, "too_close_to_tell": 2}, "on_each_pair's_order": {"agree": 3, "disagree": 0, "too_close_to_tell": 3}}, "HSE06 against r²SCAN": {"on_each_member's_sign": {"agree": 2, "disagree": 0, "too_close_to_tell": 2}, "on_each_pair's_order": {"agree": 3, "disagree": 0, "too_close_to_tell": 3}, "mean_difference": -0.0025, "mean_absolute_difference_as_percent_of_the_mean_size": null, "mean_absolute_difference_in_changes_between_members_as_percent_of_their_mean_size": 4.3}, "PBEsol against r²SCAN": {"on_each_member's_sign": {"agree": 2, "disagree": 0, "too_close_to_tell": 2}, "on_each_pair's_order": {"agree": 3, "disagree": 0, "too_close_to_tell": 3}, "mean_difference": 0.01, "mean_absolute_difference_as_percent_of_the_mean_size": null, "mean_absolute_difference_in_changes_between_members_as_percent_of_their_mean_size": 8.7}}}]}